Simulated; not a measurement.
{"film": "amorphous InGaZnO₄ (cooled at 3 K/ps)", "defect": "one F in place of an O", "series": "F atoms in place of O in amorphous InGaZnO₄ (cooled at 3 K/ps), from site to site", "method": "Plane-wave PAW DFT in our DFT code, at the one k-point (¼, ¼, ¼) and at the film's own fixed lattice. r²SCAN found the structures, with the middle of a smooth cutoff at 330 eV in the searches and then at 540 eV. HSE06, DD-PBE0 and HISS are single points at those structures, at 510 eV. DD-PBE0 has 1/ε∞ = 0.275 of exact exchange, by the film's calculated ε∞, and HISS is a double range-separated hybrid. An even number of electrons was relaxed without spin, and then tested for a lower magnetic state in r²SCAN, but not in the hybrids. \"HSE06, relaxed\" is no single point, but has each structure converged again in HSE06. At each charge DFT relaxed starting structures about the site. Where a first round of those gave a form of the wanted sort, with an even number of electrons, a learned potential proposed more. The lowest form of that sort was taken, which needn't be the lowest in the cell. Where hops were searched, it then settled, step by step, into any lower minimum that it reaches with its charge kept, either over less than 0.2 eV or, if that minimum is no hop away, by a way no higher than its lowest hop. The film wasn't annealed about it. At +1 it's the ion F⁻ at the chosen O's site, or within 2.5 Å of it. At −1, r²SCAN searched for a form that traps two further electrons on metals, of which one lies within 4.2 Å of that site or of the ion. Where there is none, or the level (+1/−1) lies over the conduction edge, it's a shallow donor as far as this search shows, and any such trap is at most metastable. Its starts had the ion at or beside its site, so that form and level are for an ion that has had no time to diffuse away. Parting into a neutral vacancy and a distant ion is often lower, and is estimated apart, where both were calculated. That adds the vacancy's formation energy to that of the added ion that is its cell's lowest in r²SCAN, with no interaction or barrier. Charge 0 wasn't searched, since all three traps of one electron that we tested gave it to the band in a larger cell. A hop moves the defect by over 1.5 Å, or changes which anions are bonded to each other. It keeps its charge all the way, and in r²SCAN has a barrier back of at least 0.15 eV. Ways on which the charge leaves for a band weren't aimed at, and don't count. A move of under 2.5 Å counts only if the ion both loses a metal and gains one. Changing places with an O was hardly searched. A hop may only cross the void that it's in, and leaving that can take several times as much, so the lowest doesn't show how mobile it is. Its hops were aimed at places between the film's atoms. Most leave its own site vacant, though an O may move in. Those by way of a second vacancy, which may be far lower, weren't searched. A hop's barrier is r²SCAN's highest saddle over the start, with no zero-point energy or correction for images. Where it has several, those within 0.1 eV of that one were tested too, and some lower ones, as where its prefactor is large. Its rate adds the waiting time over any of them that lengthens the wait by a quarter or more in some method. An untested one may still be the slowest. A rate is along that one way, and counts no time in any minimum but the start. A hop's end may fall further. A single hop may be undone, so these aren't the activation energies of diffusion. Climbing-image nudged elastic bands (NEBs) ran towards the likeliest neighbouring minima. A saddle was sought at each hump, and any that converged was relaxed down both sides, until saddles, or NEBs with no hump, joined the two ends, or a few rounds had run. The lowest hops found are given, with each sort of end in turn. Rates are from harmonic transition-state theory with quantum modes and no thermal expansion, times Skodje and Truhlar's tunnelling factor for a parabolic barrier. A prefactor is one saddle's rate divided by exp(−barrier/kT), so it includes the zero-point energy, which the barrier leaves out. Every method's rate has r²SCAN's prefactor, in which any other mode within 15 cm⁻¹ of zero counts as 15. The modes are the whole cell's, at the lower cutoff. Structures and charges are r²SCAN's. A way that was still unjoined after a few rounds of NEBs was dropped, unless those put it under every joined hop, in which case more were run. In, Ga and Zn count as bonded to O, F or N within 2.65, 2.35 and 2.5 Å, and to Cl within 0.35 more. Two anions are bonded within 2.1 Å, or 2.3 with Cl. A metal's count of O leaves out an added O₂. Its bond to O is broken or made if it passes that length by 0.15 Å on both sides.", "film's_making": "The film is modelled by 8 cubic, periodic and stoichiometric cells of 168 atoms, with no surface and no hydrogen of their own. A learned potential cooled each from a melt, at 3 K/ps from 1,900 to 700 K, at no pressure. r²SCAN relaxed the cells to zero pressure, though a cube keeps a shear stress of about 1 GPa, and aged them: it put a vacancy (neutral, and +2) or a proton at each O, or a hydride beside each metal atom, relaxed, undid that and relaxed again, and kept any form that was over 0.04 eV lower with no O–O or metal–metal bond. A wider search can still find lower ones. A sputtered or ALD film isn't made so, and its structure may differ.", "known_errors": "At 14 sites of seven such defects in two compositions, r²SCAN's search was repeated with about twice the starts and paths. Two, of F and Cl in an O's place, found lower starts and hadn't ended. Of the others' 14 lowest barriers, eight stayed within 0.05 eV, and six fell, by 3 to 23%, so a lower hop is often missed. Converged again in cells four times as large, in r²SCAN at the lower cutoff, 13 barriers moved by 0.06 eV (root mean square; 4% of their mean), and one of them by about 20%. Another, which moves 26 atoms, didn't converge there. At the same structures, 94 r²SCAN barriers, none of them O₂'s, differed in VASP by 0.05 eV (root mean square; 4% of their mean), and the oxide ion's by 9%. Against the RPA at the same structures, 131 barriers of F, Cl, N₂ and the oxide ion differed by 8% in r²SCAN, 4% in HSE06, 5% in DD-PBE0 and 14% in HISS (root mean squares, over their mean of 1.3 eV). These defects' prefactors weren't tested, and nor was the harmonic approximation.", "lab_check": "We know of no measured barrier or rate that is surely this defect's, so these values are unchecked.", "cell": {"atoms": "In24 Ga24 Zn24 O96", "side_Å": 12.86, "film's_density_g/cm³": 5.88}, "site": "cell 1, site 100 (Ga3), an O that was chosen at random, apart from its cell's others", "charges": [{"charge": "+1", "start": {"it_is": "a fluoride ion", "its_anions": [{"atom": "F", "its_metals_(and_how_many_O_each_has)": "Ga at 2.11 Å (5 O), In at 2.19 Å (4 O)", "Bader_charge_e": -0.8}]}, "search": "36 relaxations at neighbouring places, 28 NEBs and 28 saddles, some of which may be the same", "hops": [{"hop": "F moves to another place", "its_move_Å": 4.03, "its_metals": {"kept": "none", "lost": "InGa", "gained": "In2"}, "from_its_site_at_the_start_and_the_end_Å": [1.6, 5.6], "an_O_ends_within_1_Å_of_where_it_was": false, "saddles_on_the_way": 1, "film's_change": {"furthest_move": "F by 4.03 Å", "move_over_0.5_Å": "1 F and 3 O", "bonds_broken": "1 In–O, 1 Ga–O and 1 Zn–O"}, "saddle": {"its_unstable_mode_moves_most": "F", "its_anions": [{"atom": "F", "its_metals_(and_how_many_O_each_has)": "In at 2.21 Å (4 O), In at 2.38 Å (5 O), Zn at 2.50 Å (4 O)", "Bader_charge_e": -0.8}], "atoms_within_3.5_Å_of_the_moving_F_xyz": "F 0.00 0.00 0.00; In 0.72 1.04 -1.81; In 2.16 -0.85 0.56; Zn 0.03 1.56 1.95; O 1.93 -0.68 -1.55; O 1.87 1.09 1.46; O -1.25 1.76 -1.81; O -0.26 -0.11 2.92; Zn -2.27 0.06 -1.92; O -2.24 -1.69 -1.04; O -1.52 2.57 1.34; In -0.61 -3.24 0.22; O -3.07 -0.11 1.44; O 1.46 -2.94 0.89", "imaginary_wavenumber_cm⁻¹": 31}, "end": {"it_is": "a fluoride ion", "its_anions": [{"atom": "F", "its_metals_(and_how_many_O_each_has)": "In at 2.14 Å (5 O), In at 2.17 Å (5 O)", "Bader_charge_e": -0.78}]}, "end_over_the_start_eV": {"r²SCAN": 0.36, "HSE06": 0.41, "DD-PBE0": 0.43, "HISS": 0.49, "HSE06, relaxed": 0.4}, "barrier_eV": {"r²SCAN": 0.91, "HSE06": 1.03, "DD-PBE0": 1.07, "HISS": 1.23}, "barrier's_range_across_methods": {"eV": 0.33, "percent_of_their_mean": 31}, "zero-point_change_eV": -0.07, "rates": {"100 °C": {"prefactor_THz": 100.0, "log10_of_the_rate_per_second": {"r²SCAN": 1.8, "HSE06": 0.1, "DD-PBE0": -0.4, "HISS": -2.7}, "range_in_decades": 4.4}, "250 °C": {"prefactor_THz": 79.0, "log10_of_the_rate_per_second": {"r²SCAN": 5.2, "HSE06": 4.0, "DD-PBE0": 3.6, "HISS": 2.0}, "range_in_decades": 3.2}, "400 °C": {"prefactor_THz": 71.0, "log10_of_the_rate_per_second": {"r²SCAN": 7.1, "HSE06": 6.1, "DD-PBE0": 5.9, "HISS": 4.6}, "range_in_decades": 2.5}}, "notes": ["At the saddle, a run in relaxed HSE06 failed."]}], "barriers_of_the_other_hops_that_were_found,_in_r²SCAN_at_the_lower_cutoff_eV": [1.05, 1.1, 1.56, 1.7, 2.55, 2.6], "notes": ["While its hops were searched, it settled 0.31 eV under the first search's lowest form, in r²SCAN, and they start from there."]}], "note_on_the_runs": "A run of rough relaxations has up to four, with the time of all and the steps of the longest.", "run_times": ["rough r²SCAN relaxations of a search, in our DFT code, 10 runs (168 atoms): 475 to 2,095 s each on 4 vCPUs (AMD EPYC, Intel Xeon).", "rough r²SCAN bands, with their saddles and descents, in our DFT code, 28 runs (168 atoms): 275 to 7,817 s each on 4 vCPUs (AMD EPYC, Intel Xeon).", "r²SCAN saddle search and single point, in our DFT code (168 atoms): 389 s on 8 vCPUs (Intel Xeon).", "single points in HSE06, DD-PBE0, HISS, with the search for lower states, in our DFT code, 2 runs (168 atoms): 53 to 56 s each on one H100.", "r²SCAN relaxation and single point, in our DFT code (168 atoms): 254 s on 8 vCPUs (Intel Xeon).", "HSE06 relaxation and single point, in our DFT code (168 atoms): 24 s on one H100.", "the whole cell's rough r²SCAN force constants, by finite differences, in our DFT code, 2 runs (168 atoms): 208 to 224 s each on one H100."]}